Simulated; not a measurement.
{"property": "cleavage with guests", "host": "Co", "host_structure": "hcp", "plane": "(0 0 0 1)", "guest": "Y on Co sites", "coverage": "4.78 per nm², which is 1 in 4 of the plane's own cells", "series": ["The cleavage of hcp Co on (0 0 0 1), with guests on Co sites, 1 in 4 cells", "The cleavage of hcp Co on (0 0 0 1), with Y on Co sites"], "definition": "The guests lie in an ordered sheet at the cut. The work of separation is the energy to part the crystal at a cut, per unit area, and so is the sum of the two new faces' energies. The rigid one moves the two sides apart with no atom relaxed, and the traction is its slope with the opening. The relaxed work's change for each guest is the guest's energy on the new face less that in the crystal, which is the segregation energy in Rice and Wang's theory of embrittlement. A negative one weakens the crystal. The number of guests is fixed, as in a fast fracture, and every cell is neutral. The relaxed work takes them from their lowest form in the crystal to their lowest on a face, and the rigid one parts the crystal as it has relaxed around them. The rigid values are those of one cut. The cut one layer further along, or one that leaves the guests on the other half, can be weaker. Other defects of the same atoms in the crystal, such as an interstitial guest beside a vacancy, weren't searched, and may be lower. The z axis is the plane's normal, so a slab's upper face is (0 0 0 1).", "method": "PBEsol in VASP 6.6.1 (a patched build), on 32 sites that are 15.9 Å thick, in a cell of 4.91 × 4.91 Å at 60°, with about 12.5 Å of vacuum once they're apart. The learned potential PET-OMat ranked the plane's cuts, of which PBEsol's lowest was taken, and searched the clean faces for a reconstruction in this cell. It then relaxed the guest from the faces' outermost Co sites, and from each sort of Co site in the crystal, in 22 relaxations. PBEsol relaxed the lowest forms, and every value and structure here is DFT's. In the crystal the plane's lattice and the cell's lean were held, and its height relaxed on the coarser mesh, so the traction at no opening isn't quite zero. The guest was given no moment of its own in its relaxations. Proposed forms in which a layer peels off, or a whole dense plane of a clean face slides onto other sites, were left out, since in a metastable crystal they begin another phase. The slab's middle, with 8 of its atoms, was held as in the crystal. The rest was relaxed on 36 k-points, and the energy is on 81 k-points, with Methfessel–Paxton smearing of 0.16 eV and, where its faces differ, a dipole correction. A relaxation had that only if the slab has a gap and its two vacuum levels differ by over 1 eV. The closed cell has the same points in the plane, and its cut was opened by lengthening its third vector, with fewer points along that as it opens, which can move the curve's tail by up to 3% of the work. All values are from plane waves to 600 eV and the PAW datasets Co_sv_GW and Y_sv. Stresses were corrected for the basis's Pulay stress. The runs had collinear spin, from a ferromagnetic start. r²SCAN, RPBE and r²SCAN+rVV10 repeated the key energies, and the traction at PBEsol's peak, as single points on its structures, strained to their own lattices, but for r²SCAN+rVV10, which is on r²SCAN's. The other functionals had the starting moments of PBEsol's magnetic states, and tried no others. Bader's charges are from critic2. Neighbours are listed out to 2.98 Å, or to 1.22 times the nearest one's distance if that is more, and gaps are those on the k-mesh. There is no spin–orbit coupling, zero-point motion or temperature.", "known_errors": "On the cases calculated so far, the main method missed its check against published measurements, most of them taken from abstracts or at second hand: against solutes' measured enthalpies of segregation to elements' surfaces, the sign was right in 63 of 69. The size was off by 85% (0.33 eV) at the median of 30, and typically 1.7 times the measured one, and the order was right in 87% of the pairs whose measurements differ by over 30%. In a few tests, a finer k-mesh, a thicker slab or single points in a second code, our DFT code, moved a guest's change in the relaxed work by about 0.01 eV, or under 1% of its cell's work. A harder search of 9 random cases moved none by over 0.01 eV. Those forms are included, but a face, or a guest on a site, may have a lower one too. The changes in the rigid work and the traction depend far more on the guest's form, and on how it lies to the cut: with N in AlN, two equally low forms give the first as 0.0 and −1.0 eV. r²SCAN overstates ferromagnetic metals' moments, so PBEsol is the main method here.", "change_in_the_relaxed_work_eV_per_guest": {"PBEsol": -3.12, "r2SCAN": -3.24, "RPBE": -2.76, "r2SCAN+rVV10": -3.32}, "agreement_on_that_change": "The methods agree on the sign. They span 0.56 eV, or 18% of their mean size.", "change_in_the_relaxed_work_percent": {"PBEsol": -47.2, "r2SCAN": -56.1, "RPBE": -53.1, "r2SCAN+rVV10": -49.6}, "change_in_the_rigid_work_eV_per_guest": {"PBEsol": -1.01, "r2SCAN": -0.82, "RPBE": -0.82, "r2SCAN+rVV10": -0.87}, "change_in_the_peak_traction_percent": {"PBEsol": -20.4, "r2SCAN": -23.2, "RPBE": -20.3, "r2SCAN+rVV10": -22.3}, "agreement_on_the_traction's_change": "The methods agree on the sign. They span 2.9 percentage points, or 13% of their mean size.", "relaxed_work_of_separation_J_per_m2": {"with_guests": {"PBEsol": 2.67, "r2SCAN": 1.924, "RPBE": 1.783, "r2SCAN+rVV10": 2.56}, "clean": {"PBEsol": 5.07, "r2SCAN": 4.38, "RPBE": 3.8, "r2SCAN+rVV10": 5.07}}, "peak_traction_GPa": {"with_guests": {"PBEsol": 28.9, "r2SCAN": 26.7, "RPBE": 23.1, "r2SCAN+rVV10": 28.6}, "clean": {"PBEsol": 36.3, "r2SCAN": 34.7, "RPBE": 28.9, "r2SCAN+rVV10": 36.9}}, "cut": {"bonds_broken_in_the_cell": "12 Co–Co of 2.44 Å", "outermost_atoms": "4 Co on both faces", "gap_between_its_atomic_planes_ang": 1.98}, "perfect_crystal_PBEsol": {"space_group": "P6_3/mmc (194)", "conventional_cell_to_which_the_indices_refer": {"a_ang": 2.457, "c_ang": 3.969, "gamma": 120.0}, "atoms": [{"element": "Co", "neighbours_ang": "6 Co at 2.439, 6 Co at 2.457", "bader_charge_e": 0.0, "moment_muB": 1.64}]}, "guest_in_the_crystal_PBEsol": {"distance_from_the_cut's_middle_ang": 1.11, "neighbours_ang": "6 Co at 2.457, 6 Co at 2.663", "bader_charge_e": 1.17, "moment_muB": -0.32, "expansion_along_the_normal_ang": 0.37, "starts_on_the_coarser_mesh": [{"start": "one of the search's", "ended": "as the one given"}], "structure": {"cell_ang": [[4.915, 0.0, 0.0], [2.457, 4.256, 0.0], [0.0, 0.0, 16.247]], "atoms_ang": ["Co -1.229 -0.750 1.212", "Co -1.229 0.709 3.131", "Co -1.229 -0.712 5.121", "Co -1.229 0.709 7.108", "Co -1.229 -0.712 9.095", "Co -1.229 0.709 11.085", "Co -1.229 -0.750 13.004", "Co 0.035 1.439 1.212", "Co -0.012 2.845 3.140", "Co 0.002 1.420 5.121", "Co 0.002 2.837 7.108", "Co 0.002 1.420 9.095", "Co -0.012 2.845 11.076", "Co 0.035 1.439 13.004", "Co 0.021 2.825 15.232", "Co 1.229 -0.709 0.966", "Co 1.229 0.695 3.140", "Co 1.229 -0.709 5.139", "Co 1.229 0.711 7.108", "Co 1.229 -0.709 9.077", "Co 1.229 0.695 11.076", "Co 1.229 -0.709 13.251", "Co 1.229 0.734 15.232", "Co 2.422 1.439 1.212", "Co 2.470 2.845 3.140", "Co 2.455 1.420 5.121", "Co 2.456 2.837 7.108", "Co 2.455 1.420 9.095", "Co 2.470 2.845 11.076", "Co 2.422 1.439 13.004", "Co 2.436 2.825 15.232", "Y -1.229 0.709 15.232"]}}, "guest_on_a_face_PBEsol": {"face": "upper", "height_over_the_host's_outermost_atom_ang": 1.16, "neighbours_ang": "6 Co at 2.720", "bader_charge_e": 1.33, "moment_muB": -0.28, "work_function_eV": {"upper_face": 2.37, "lower_face": 5.15}, "moment_muB_per_cell": 48.11, "starts_on_the_coarser_mesh": [{"start": "one of the search's", "ended": "as the one given"}], "structure": {"cell_ang": [[4.915, 0.0, 0.0], [2.457, 4.256, 0.0], [0.0, 0.0, 26.4]], "atoms_ang": ["Co -1.230 -0.710 6.295", "Co -1.230 0.709 8.226", "Co -1.230 -0.709 10.234", "Co -1.230 0.709 12.203", "Co -1.230 -0.709 14.188", "Co -1.230 0.710 16.145", "Co -1.230 -0.683 18.152", "Co -0.001 1.419 6.295", "Co -0.001 2.837 8.223", "Co -0.002 1.418 10.234", "Co -0.001 2.837 12.203", "Co -0.001 1.419 14.188", "Co 0.004 2.834 16.174", "Co -0.021 1.408 18.160", "Co 0.012 2.843 20.041", "Co 1.228 -0.710 6.295", "Co 1.228 0.709 8.223", "Co 1.228 -0.710 10.235", "Co 1.228 0.709 12.203", "Co 1.228 -0.709 14.188", "Co 1.228 0.715 16.176", "Co 1.228 -0.710 18.130", "Co 1.228 0.712 20.044", "Co 2.456 1.419 6.295", "Co 2.457 2.837 8.223", "Co 2.457 1.418 10.234", "Co 2.456 2.837 12.203", "Co 2.456 1.419 14.188", "Co 2.451 2.834 16.174", "Co 2.477 1.408 18.160", "Co 2.443 2.843 20.041", "Y -1.230 0.729 21.209"]}}, "clean_slab_PBEsol": {"work_function_eV": 5.13, "moment_muB_per_cell": 51.3, "largest_move_from_the_crystal's_sites_ang": 0.04}, "rigid_opening_with_guests_PBEsol": {"columns": ["opening_ang", "energy_J_per_m2", "traction_GPa", "largest_moment_muB"], "rows": ["0 | 0.0 | 0.37 | 1.66", "0.25 | 0.324 | 22.1 | 1.69", "0.45 | 0.839 | 28.2 | 1.74", "0.57 | 1.186 | 28.9 | 1.76", "0.65 | 1.416 | 28.7 | 1.78", "0.9 | 2.099 | 25.5 | 1.8", "1.4 | 3.151 | 16.3 | 1.82", "2.2 | 3.992 | 5.92 | 1.83", "apart | 4.372 | – | 1.83"]}, "rigid_opening_clean_PBEsol": {"columns": ["opening_ang", "energy_J_per_m2", "traction_GPa", "largest_moment_muB"], "rows": ["0 | 0.0 | -0.28 | 1.64", "0.25 | 0.416 | 28.7 | 1.7", "0.45 | 1.076 | 35.7 | 1.74", "0.54 | 1.403 | 36.3 | 1.75", "0.65 | 1.801 | 35.6 | 1.76", "0.9 | 2.638 | 30.7 | 1.77", "1.4 | 3.866 | 18.5 | 1.77", "2.2 | 4.782 | 6.15 | 1.76", "apart | 5.146 | – | 1.75"]}, "run_times": ["PBEsol relaxation of the crystal, in VASP (2 atoms): 621 s on 16 vCPUs (AMD EPYC).", "a search of cuts and their faces on the learned potential PET-OMat (8 atoms): 59 s on 16 vCPUs (Intel Xeon).", "PBEsol relaxation of a slab, in VASP (8 atoms): 302 s on 16 vCPUs (AMD EPYC).", "PBEsol relaxation of a slab, from a shake, in VASP (8 atoms): 1,439 s on 16 vCPUs (AMD EPYC).", "a search of faces in a wider cell on the learned potential PET-OMat (32 atoms): 174 s on 16 vCPUs (AMD EPYC).", "PBEsol relaxation of a slab, in VASP, 2 runs (32 atoms): 1,550 to 7,114 s each on 32 vCPUs (AMD EPYC).", "PBEsol relaxation of a slab, from a shake, in VASP (32 atoms): 11,668 s on 32 vCPUs (AMD EPYC).", "a search of a guest's sites on the learned potential PET-OMat (32 atoms): 92 s on 16 vCPUs (AMD EPYC).", "PBEsol single point of the closed cell, in VASP, 3 runs (32 atoms): 987 to 2,730 s each on 32 vCPUs (AMD EPYC, Intel Xeon).", "PBEsol single point of a slab, in VASP, 4 runs (32 atoms): 1,635 to 9,366 s each on 32 vCPUs (AMD EPYC).", "PBEsol single point of a partly opened cut, in VASP, 14 runs (32 atoms): 1,065 to 2,947 s each on 32 vCPUs (AMD EPYC, Intel Xeon).", "r²SCAN relaxation of the crystal, in VASP (2 atoms): 538 s on 16 vCPUs (AMD EPYC).", "r²SCAN single point of the closed cell, in VASP, 2 runs (32 atoms): 1,432 to 2,151 s each on 32 vCPUs (AMD EPYC).", "r²SCAN single point of a slab, in VASP, 4 runs (32 atoms): 1,884 to 15,256 s each on 32 vCPUs (AMD EPYC, Intel Xeon).", "r²SCAN single point of a partly opened cut, in VASP, 2 runs (32 atoms): 2,408 to 2,935 s each on 32 vCPUs (AMD EPYC).", "RPBE relaxation of the crystal, in VASP (2 atoms): 219 s on 16 vCPUs (AMD EPYC).", "RPBE single point of the closed cell, in VASP, 2 runs (32 atoms): 1,320 to 3,193 s each on 32 vCPUs (AMD EPYC).", "RPBE single point of a slab, in VASP, 4 runs (32 atoms): 1,266 to 7,360 s each on 32 vCPUs (AMD EPYC, Intel Xeon).", "RPBE single point of a partly opened cut, in VASP, 2 runs (32 atoms): 1,412 to 1,657 s each on 32 vCPUs (AMD EPYC, Intel Xeon).", "r²SCAN+rVV10 single point of the closed cell, in VASP, 2 runs (32 atoms): 2,152 to 3,186 s each on 32 vCPUs (AMD EPYC, Intel Xeon).", "r²SCAN+rVV10 single point of a slab, in VASP, 4 runs (32 atoms): 2,270 to 9,754 s each on 32 vCPUs (AMD EPYC, Intel Xeon).", "r²SCAN+rVV10 single point of a partly opened cut, in VASP, 2 runs (32 atoms): 2,419 to 3,358 s each on 32 vCPUs (AMD EPYC, Intel Xeon).", "PBEsol relaxation of the crystal with its guest, in VASP (32 atoms): 5,769 s on 32 vCPUs (AMD EPYC)."]}